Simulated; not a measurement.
{"series": "Adsorption of the compounds MCl4 on α-quartz SiO₂(0001) with 9.7 F per nm²", "what_changes": "the central atom M", "about": "These values are gathered from the members' own records, and the series may have further members that aren't given here. A pair of members is compared in the methods that have both. The methods disagree on it if two put it in opposite orders, each by more than any stated margin, and it's otherwise too close to tell if one is within that margin. Signs are counted likewise. A percentage is null where the mean size is within the margin. Agreement between methods doesn't show that they're right.", "quantities": [{"quantity": "adsorption energy, in eV", "methods_and_checks": ["Plane-wave PAW DFT, with one adsorbate in a periodic slab's cell. A learned potential proposed the poses, r²SCAN+rVV10 relaxed the best, and the other functionals took its lowest structure, which they relaxed again on metals and left as it was elsewhere, so another form may be lower in them. Each value is for the lowest structure found in which the adsorbate stays whole, counted from the clean slab and the free adsorbate, and is negative for binding. A member that reacted in every start, or in effect in its lowest structure, is missing. Reactions weren't searched for and no barrier was calculated, so a member with no remark on a lower product may be only metastable too. Members can also differ in their cell, as each one's coverage shows, and unlike surfaces in their slab's thickness and in how fully they're ended."], "members": [{"member": "SiCl4", "note": "0.7 per nm²; no bond to the surface; its class is unchecked against measurements", "r²SCAN+rVV10": -0.3, "rev-vdW-DF2": -0.24, "RPBE-D3": -0.25, "HSE06-D3": -0.34, "ωB97M-V": -0.31}, {"member": "ZrCl4", "note": "0.7 per nm²; Zr bonded to the surface's F at 2.50 Å; its class is unchecked against measurements", "r²SCAN+rVV10": -0.49, "rev-vdW-DF2": -0.34, "RPBE-D3": -0.3, "HSE06-D3": -0.51, "ωB97M-V": -0.49}, {"member": "HfCl4", "note": "0.7 per nm²; Hf bonded to the surface's F at 2.49 Å; its class is unchecked against measurements", "r²SCAN+rVV10": -0.47, "rev-vdW-DF2": -0.31, "RPBE-D3": -0.28, "HSE06-D3": -0.49, "ωB97M-V": -0.47}], "agreement": {"margin": 0.05, "all methods": {"on_each_member's_sign": {"agree": 3, "disagree": 0}, "on_each_pair's_order": {"agree": 0, "disagree": 0, "too_close_to_tell": 3}}, "rev-vdW-DF2 against r²SCAN+rVV10": {"on_each_member's_sign": {"agree": 3, "disagree": 0}, "on_each_pair's_order": {"agree": 2, "disagree": 0, "too_close_to_tell": 1}, "mean_difference": 0.123, "mean_absolute_difference_as_percent_of_the_mean_size": 29.4, "mean_absolute_difference_in_changes_between_members_as_percent_of_their_mean_size": 52.6}, "RPBE-D3 against r²SCAN+rVV10": {"on_each_member's_sign": {"agree": 3, "disagree": 0}, "on_each_pair's_order": {"agree": 0, "disagree": 0, "too_close_to_tell": 3}, "mean_difference": 0.143, "mean_absolute_difference_as_percent_of_the_mean_size": 34.1, "mean_absolute_difference_in_changes_between_members_as_percent_of_their_mean_size": 73.7}, "HSE06-D3 against r²SCAN+rVV10": {"on_each_member's_sign": {"agree": 3, "disagree": 0}, "on_each_pair's_order": {"agree": 2, "disagree": 0, "too_close_to_tell": 1}, "mean_difference": -0.0267, "mean_absolute_difference_as_percent_of_the_mean_size": 6.3, "mean_absolute_difference_in_changes_between_members_as_percent_of_their_mean_size": 10.5}, "ωB97M-V against r²SCAN+rVV10": {"on_each_member's_sign": {"agree": 3, "disagree": 0}, "on_each_pair's_order": {"agree": 2, "disagree": 0, "too_close_to_tell": 1}, "mean_difference": -0.00333, "mean_absolute_difference_as_percent_of_the_mean_size": 0.8, "mean_absolute_difference_in_changes_between_members_as_percent_of_their_mean_size": 5.3}}}]}